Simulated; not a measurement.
{"property": "nucleation of a metal on a surface: a small cluster, flat against heaped", "metal": "Cu", "atoms": 6, "substrate": "bare WC(0001), ending in W", "series": ["Cu clusters on bare WC(0001), ending in W, by the number of atoms", "Clusters of 6 atoms on bare WC(0001), ending in W, by the metal", "Clusters of 6 Cu atoms, by the substrate"], "slab": "The slab was cut from the bulk crystal, with 7 atomic layers, and W outermost on both sides. The lowest 3 are held at the bulk's places. Its cell has 84 atoms.", "method": "Plane-wave PAW DFT, with a dipole correction, a 3×3 k-mesh and 0.15 eV of Gaussian smearing, from which the energies are extrapolated to none. r²SCAN+rVV10 (cutoff 450 eV) chose the structures. RPBE (420 eV) and PBEsol (420 eV) relaxed those again wherever they give a value, with no wider search. All are on r²SCAN+rVV10's lattice. In the DFT code each final energy had a search for lower electronic states with collinear spins, which doesn't try every magnetic order. There is no spin–orbit, zero-point or thermal term, and no vibrations were calculated. The free atom is in each method's lowest state, which needn't be the real atom's.", "search": "The learned potentials PET-MAD-S v1.6.0 and PET-OMat-S v1.0.0 (with D3) and a third one relaxed 490 random, grown and altered starts, and any that split or came within 4.3 Å of its periodic image was dropped. r²SCAN+rVV10 at 450 eV on a 2×2 k-mesh shifted off Γ began to relax 23 of their low structures, and went on with 8, of which 4 had the full settings. A potential also chose some of the relaxations' steps, but every structure here ends on DFT's own forces (at most 0.06 eV/Å, or 0.08 in the other relaxed methods).", "definitions": "A cluster is heaped if an atom sits on top of others, or stands over 1.2 Å above one and clearly further from the slab, so an upright one counts. Any other is called flat, and can be tilted, puckered or even three-dimensional. Either may be a saddle. One under which a bond of the slab has parted counts apart, as reacted. Reactions, alloying and defects weren't searched for. But for their difference, the energies are of the lower of flat and heaped, and a positive binding is a gain.", "known_errors": "This method missed our own marks against measurements. In r²SCAN+rVV10, dimers' binding on metals had a median error of 47% (0.09 eV; always guessing the measured median gives 34%), too strong in 6 of 14, with the right sign in 10 of 11 changes over 0.1 eV. Lone atoms' binding, nearly all on metals, had a median error of 26% (0.53 eV; always guessing the measured median gives 15%), too strong in 21 of 26, with the right sign in 48 of 62 changes over 0.1 eV. Whether the flat cluster of six is the lower gave the observed wetting in 50 of 59 pairs, and wrongly said 'wets' in 9 and 'does not wet' in 0, while guessing that metals alone are wetted gets 50. No nitride, silica or passivated face was among these. A search of twice the effort from another seed, on 25 random pairs of this sort, ended over 0.1 eV lower for 8 of 129 structures and as much higher for 1 (by at most 1.2 eV, or 11% of that one's binding against free atoms). It found 6 forms that the first hadn't, and missed 3. With a denser mesh (and a metal one layer thicker) or a wider sheet, the binding per atom of 12 clusters of four against free atoms moved by at most 0.09 eV (2%). Heaped less flat moved by at most 0.11 eV (10% of its mean size), but for one case whose new search missed the lowest heap, by 2.0 eV.", "doubts": ["Some of these results are doubtful; see the notes after them."], "energies_eV": {"heaped less flat, for the whole cluster (positive if flat is lower)": {"r²SCAN+rVV10": 0.8, "RPBE": 0.57, "PBEsol": 0.83}, "binding per atom, against lone adatoms": {"r²SCAN+rVV10": 0.21, "RPBE": 0.17, "PBEsol": 0.27}, "binding of the last atom, against a lone adatom": {"r²SCAN+rVV10": 0.26, "RPBE": 0.19, "PBEsol": 0.33}, "energy per atom over the bulk metal": {"r²SCAN+rVV10": 0.1, "RPBE": -0.04, "PBEsol": 0.06}, "binding per atom, against free atoms": {"r²SCAN+rVV10": 4.04, "RPBE": 3.08, "PBEsol": 4.02}, "binding against two clusters, of 4 and 2 atoms": {"r²SCAN+rVV10": 0.6, "RPBE": 0.49, "PBEsol": 0.66}, "binding against two clusters, of 3 and 3 atoms": {"r²SCAN+rVV10": 0.51, "RPBE": 0.37, "PBEsol": 0.56}}, "agreement_on_the_sign": {"heaped less flat, for the whole cluster (positive if flat is lower)": "all 3 methods agree", "binding per atom, against lone adatoms": "all 3 methods agree"}, "structures_in_r²SCAN+rVV10": {"surface_cell_ang": [[10.07, 0.0], [-5.04, 8.72]], "flat": {"shape": "planar", "raised_atoms": 0, "distances_between_neighbours_ang": [2.52, 2.52, 2.54, 2.54, 2.55, 2.58, 2.59, 2.64, 2.72], "each_atom's_nearest_in_the_slab_ang": ["W 2.47, W 2.67, W 2.78", "W 2.60, W 2.65, W 2.76", "W 2.44, W 2.70", "W 2.46, W 2.65, W 2.81", "W 2.41, W 2.74", "W 2.52, W 2.54, W 2.76"], "heights_over_the_clean_slab's_highest_atom_but_H_ang": [2.02, 2.08, 2.04, 2.01, 2.03, 1.95], "largest_move_of_a_slab_atom_but_H_ang": 0.07, "bader_charge_e": -1.41, "atoms'_Hirshfeld_moments_muB": [0.0, 0.0, 0.0, 0.0, 0.0, 0.0], "moment_of_the_cell_muB": 0.0, "work_function_eV": 4.19, "binding_within_the_cluster_lifted_off_and_frozen_eV": 10.82, "binding_of_that_frozen_cluster_to_the_slab_eV": 13.4, "distance_to_its_periodic_image_ang": 5.4, "atoms_from_its_middle_ang": ["Cu 0.00 -2.14 0.00", "Cu -0.02 0.38 0.06", "Cu 2.22 -0.83 0.02", "Cu -2.24 -0.83 -0.01", "Cu -2.30 1.71 0.01", "Cu 2.35 1.70 -0.07"], "nearest_slab_atoms_ang": ["W -1.69 0.52 -2.00", "W 0.84 -0.96 -2.00", "W 0.78 2.00 -2.03", "W 3.40 0.47 -2.03", "W -1.71 -2.47 -2.02", "W -1.70 3.44 -2.04", "W 3.34 3.40 -2.00", "W 0.82 -3.88 -2.01", "W -4.22 1.96 -2.01", "W -4.21 -0.97 -2.01", "W 3.36 -2.42 -2.02", "C 2.50 1.95 -3.36", "C -2.53 -0.97 -3.37", "C -0.01 -2.42 -3.38"]}, "heaped": {"shape": "three-dimensional", "raised_atoms": 1, "distances_between_neighbours_ang": [2.29, 2.39, 2.39, 2.56, 2.56, 2.57, 2.57, 2.59, 2.59, 2.62], "each_atom's_nearest_in_the_slab_ang": ["W 2.57, W 2.57, W 2.72", "W 2.54, W 2.63, W 2.75", "W 2.43, W 2.78", "W 2.54, W 2.63, W 2.75", "W 2.43, W 2.78", "W 4.16"], "heights_over_the_clean_slab's_highest_atom_but_H_ang": [1.99, 2.02, 2.05, 2.02, 2.05, 3.83], "largest_move_of_a_slab_atom_but_H_ang": 0.06, "bader_charge_e": -1.19, "atoms'_Hirshfeld_moments_muB": [0.0, 0.0, 0.0, 0.0, 0.0, 0.0], "moment_of_the_cell_muB": 0.0, "work_function_eV": 4.11, "binding_within_the_cluster_lifted_off_and_frozen_eV": 10.96, "binding_of_that_frozen_cluster_to_the_slab_eV": 12.45, "distance_to_its_periodic_image_ang": 5.6, "atoms_from_its_middle_ang": ["Cu 0.48 0.83 -0.34", "Cu 0.51 -1.74 -0.31", "Cu 2.72 -0.46 -0.28", "Cu -1.76 -0.43 -0.31", "Cu -1.76 2.13 -0.28", "Cu -0.20 -0.34 1.50"], "nearest_slab_atoms_ang": ["W 1.43 -0.50 -2.33", "W -1.14 0.99 -2.33", "W -1.15 -1.99 -2.33", "W 1.42 2.45 -2.31", "W -3.65 -0.49 -2.30", "W 1.40 -3.40 -2.30", "W 3.94 0.98 -2.32", "W -1.12 3.90 -2.32", "W 3.94 -1.95 -2.32", "W -3.65 2.43 -2.32", "C 0.56 0.97 -3.68", "C -1.97 -0.50 -3.68", "C 0.55 -1.96 -3.68"]}}, "lone_adatom": {"binding_against_the_free_atom_eV": {"r²SCAN+rVV10": 3.82, "RPBE": 2.91, "PBEsol": 3.75}, "in_r²SCAN+rVV10": {"each_atom's_nearest_in_the_slab_ang": ["W 2.55, W 2.55, W 2.56"], "heights_over_the_clean_slab's_highest_atom_but_H_ang": [1.9], "largest_move_of_a_slab_atom_but_H_ang": 0.05, "bader_charge_e": -0.23, "atoms'_Hirshfeld_moments_muB": [0.0], "moment_of_the_cell_muB": 0.0, "work_function_eV": 4.55}}, "free_atom's_unpaired_electrons": {"r²SCAN+rVV10": 1.0, "RPBE": 1.0, "PBEsol": 1.0}, "bulk_metal_cohesive_energy_eV": {"r²SCAN+rVV10": 4.14, "RPBE": 3.04, "PBEsol": 4.08}, "clean_slab_in_r²SCAN+rVV10": {"work_function_eV": 5.18}, "other_runs": "Those of the lone adatom, the clean slab and the other references are in this pair's record of two atoms, and each smaller cluster's in its own.", "notes_on_the_results": {"doubts": ["With 6 Cu a learned potential gave a lower structure that came too near its periodic image, such as an endless chain, so a larger cell may hold a lower and longer shape."]}, "run_times": ["relaxations with a learned potential, and not DFT, 5 runs (90 atoms): 1 to 18 s each on one shared H100.", "search for a cluster's structures on the learned potential PET-MAD-S v1.6.0 (90 atoms): 289 s on 8 vCPUs (AMD EPYC).", "search for a cluster's structures on the learned potential PET-OMat-S v1.0.0 (90 atoms): 222 s on 8 vCPUs (Intel Xeon).", "r²SCAN+rVV10 points of a first look at a cluster, in the DFT code, 9 runs (90 atoms): 50 to 102 s each on 8 vCPUs (AMD EPYC, Intel Xeon).", "r²SCAN+rVV10 points of a first look at a cluster (first steps chosen on PET-MAD-S v1.6.0, corrected to them), in the DFT code, 7 runs (90 atoms): 62 to 148 s each on 8 vCPUs (AMD EPYC, Intel Xeon).", "r²SCAN+rVV10 points of a first look at a cluster (first steps chosen on PET-OMat-S v1.0.0, corrected to them), in the DFT code, 7 runs (90 atoms): 61 to 123 s each on 8 vCPUs (AMD EPYC, Intel Xeon).", "r²SCAN+rVV10 points that relax a cluster, in the DFT code, 4 runs (90 atoms): 44 to 83 s each on 8 vCPUs (AMD EPYC, Intel Xeon).", "r²SCAN+rVV10 points that relax a cluster, with the search for lower states, in the DFT code, 3 runs (90 atoms): 476 to 578 s each on 16 vCPUs (Intel Xeon).", "r²SCAN+rVV10 points that relax a cluster, with the search for lower states (first steps chosen on PET-MAD-S v1.6.0, corrected to them), in the DFT code (90 atoms): 488 s on 16 vCPUs (Intel Xeon).", "RPBE points that relax a cluster, with the search for lower states, in the DFT code (90 atoms): 263 s on 16 vCPUs (Intel Xeon).", "PBEsol points that relax a cluster, with the search for lower states, in the DFT code (90 atoms): 221 s on 16 vCPUs (AMD EPYC).", "r²SCAN+rVV10 single points of a cluster lifted off its slab, with the search for lower states, in the DFT code, 2 runs (6 atoms): 66 to 92 s each on 8 vCPUs (AMD EPYC, Intel Xeon).", "RPBE points that relax a cluster, with the search for lower states (first steps chosen on PET-MAD-S v1.6.0, corrected to them), in the DFT code (90 atoms): 323 s on 16 vCPUs (Intel Xeon).", "PBEsol points that relax a cluster, with the search for lower states (first steps chosen on PET-MAD-S v1.6.0, corrected to them), in the DFT code (90 atoms): 223 s on 16 vCPUs (AMD EPYC)."]}